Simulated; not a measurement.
{"formula": "Na4CaGe2Se6", "space_group": "C2", "property": "orbital make-up of the electronic states", "method": {"name": "r²SCAN+rVV10, with Löwdin's projections of the states", "program": "our DFT code", "known_error": "In our tests on 61 crystals, our DFT code and VASP agreed within 0.05 eV on a centre and 1 point on a share nine times in ten, but another choice of orbitals often changes a share by 10 to 60% of itself, and typically moves a centre by 0.1 eV, or by 0.3 for an early metal's d and 0.7 for a metal's p."}, "notes": ["Our DFT code projects the states on free atoms' orbitals, made orthogonal by Löwdin's method, and our own script averages over energy, so counts and shares are approximate.", "A shell's centre is the mean energy of the middle 80% of its filled states, over all its element's atoms, and its marks are the means around their 10% and 90% points. Its count includes its share of the bonds, so a formally empty shell has one too.", "Energies are from the valence-band top, and states are counted down to −17 eV. A shell may have gaps between its marks, so its centre is a mean and needn't be a level. Weight in a distant band can pull a mark far out, and the centre too.", "The shares of the highest filled and the lowest empty state are means over any states that are degenerate with them. Those within 0.3 eV can differ, since a flatter band nearby can outweigh that state.", "The rest of the states lies in shells that aren't named, such as most elements' outer s, or in no orbital, as between the atoms. Most metals' empty p shells aren't projected on, so their neighbours' counts and shares take in part of that weight.", "The empty d shell of Ca is projected on for the shares, and not for the counts.", "The d shell of Ca is wide enough to take in part of the neighbours' states, so its weight in the filled states can be too high.", "These states are calculated without spin–orbit coupling, which would split Se 4p.", "The remaining notes are on the crystal's structure and ground state.", "The gap in r²SCAN+rVV10 is typically 20 to 30% too narrow, by our tests."], "structure": {"cell": {"a": 7.855, "b": 12.188, "c": 7.057, "beta": 107.03}, "sites": [["Na", "2a", 0, 0, 0], ["Na", "2a", 0, 0.3086, 0], ["Na", "2a", 0, 0.6644, 0], ["Na", "2b", 0, 0.8403, 0.5], ["Ca", "2b", 0, 0.482, 0.5], ["Ge", "4c", 0.161, 0.1582, 0.5586], ["Se", "4c", 0.2401, 0.6554, 0.7261], ["Se", "4c", 0.2413, 0.5004, 0.2453], ["Se", "4c", 0.245, 0.3198, 0.75]], "relaxed_in": "r²SCAN+rVV10", "starting_structure": "a guess, made by putting other elements into another crystal's structure, and relaxing or resizing it with learned potentials"}, "values": {"filled_shells": {"Ge 4s": {"electrons_per_atom": 1.3, "centre_eV": -8.86, "lower_mark_eV": -13.1, "upper_mark_eV": -5.2}, "Ge 4p": {"electrons_per_atom": 2.4, "centre_eV": null, "lower_mark_eV": null, "upper_mark_eV": -1.5}, "Se 4p": {"electrons_per_atom": 4.9, "centre_eV": -1.52, "lower_mark_eV": -3.7, "upper_mark_eV": -0.4}}, "shares_within_0.3_eV_of_the_valence_band_top_percent": {"Se 4p": 88, "Ge 4p": 6, "Ge 4s": 2, "Ca 3d": 1, "the rest": 3}, "shares_within_0.3_eV_of_the_conduction_band_bottom_percent": {"Se 4p": 47, "Ge 4s": 32, "Ca 3d": 3, "Ge 4p": 2, "the rest": 17}, "shares_of_the_highest_filled_state_percent": {"Se 4p": 81, "Ge 4p": 11, "Ge 4s": 4, "the rest": 4}, "shares_of_the_lowest_empty_state_percent": {"Se 4p": 47, "Ge 4s": 33, "Ca 3d": 3, "Ge 4p": 1, "the rest": 16}}, "ground_state": {"method": "r²SCAN+rVV10", "program": "our DFT code", "energy_above_hull_meV_per_atom": 0, "magnetic_order": "none"}, "notes_on_the_results": {"notes": ["Part of Ge 4p lies far down, among the s bands, which pull its lower mark down to −11.9 eV, and can pull its centre too, which comes out at −4.64 eV, so neither is given as a value."]}, "run_times": {"this_property": ["Our DFT code, r²SCAN+rVV10 single point with density of states, 2 runs (13 atoms, 4×4×4 k-mesh, 9×9×9 k-mesh for the density of states): 46 to 47 s each on 16 vCPUs (AMD EPYC).", "Of these, the runs added for the analysis of the shells (methods run: r²SCAN+rVV10) used 12 vCPU-minutes.", "Of these, the runs added for the analysis of the band edges (methods run: r²SCAN+rVV10) used 13 vCPU-minutes.", "A calculation may also rest on runs that weren't added for it."]}}